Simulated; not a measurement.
{"formula": "BaTa2O6", "space_group": "Pbam", "property": "orbital make-up of the electronic states", "method": {"name": "r²SCAN, with Löwdin's projections of the states", "program": "our DFT code", "known_error": "In our tests on 61 crystals, our DFT code and VASP agreed within 0.05 eV on a centre and 1 point on a share nine times in ten, but another choice of orbitals often changes a share by 10 to 60% of itself, and typically moves a centre by 0.1 eV, or by 0.3 for an early metal's d and 0.7 for a metal's p."}, "notes": ["Our DFT code projects the states on free atoms' orbitals, made orthogonal by Löwdin's method, and our own script averages over energy, so counts and shares are approximate.", "A shell's centre is the mean energy of the middle 80% of its filled states, over all its element's atoms, and its marks are the means around their 10% and 90% points. Its count includes its share of the bonds, so a formally empty shell has one too.", "What a shell has below the lowest energy that is counted, as in the 2s bands of N, O and F, is left out, so its count can be short.", "Energies are from the valence-band top, and states are counted down to −12 eV, or −17 for Ba 5p. A shell may have gaps between its marks, so its centre is a mean and needn't be a level. Weight in a distant band can pull a mark far out, and the centre too.", "The shares of the highest filled and the lowest empty state are means over any states that are degenerate with them. Those within 0.3 eV can differ, since a flatter band nearby can outweigh that state.", "The rest of the states lies in shells that aren't named, such as most elements' outer s, or in no orbital, as between the atoms. Most metals' empty p shells aren't projected on, so their neighbours' counts and shares take in part of that weight.", "The empty d shell of Ba is projected on for the shares, and not for the counts.", "The d shell of Ba is wide enough to take in part of the neighbours' states, so its weight in the filled states can be too high.", "These states are calculated without spin–orbit coupling, which would split Ba 5p and Ta 5d.", "The remaining notes are on the crystal's structure and ground state.", "In a wide-gap oxide of Ti, V, Nb, Ta, Mo or W, the gap in r²SCAN is typically 0 to 15% below the measured edge of absorption, by our tests."], "structure": {"cell": {"a": 6.096, "b": 10.451, "c": 3.916}, "sites": [["Ba", "2a", 0, 0, 0], ["Ta", "4h", 0.0513, 0.3503, 0.5], ["O", "4g", 0.086, 0.3474, 0], ["O", "4h", 0.1186, 0.8026, 0.5], ["O", "4h", 0.196, 0.5359, 0.5]], "relaxed_in": "r²SCAN", "starting_structure": "a guess, made by putting other elements into another crystal's structure, and relaxing or resizing it with learned potentials"}, "values": {"filled_shells": {"Ba 5p": {"electrons_per_atom": 5.9, "centre_eV": -10.42, "lower_mark_eV": -10.6, "upper_mark_eV": -9.2}, "Ta 5d": {"electrons_per_atom": 2.3, "centre_eV": -3.8, "lower_mark_eV": -5.1, "upper_mark_eV": -2.0}, "O 2p": {"electrons_per_atom": 5.0, "centre_eV": -2.41, "lower_mark_eV": -4.7, "upper_mark_eV": -0.7}}, "shares_within_0.3_eV_of_the_valence_band_top_percent": {"O 2p": 98, "Ba 5d": 1, "the rest": 1}, "shares_within_0.3_eV_of_the_conduction_band_bottom_percent": {"Ta 5d": 89, "O 2p": 9, "Ba 5d": 1, "the rest": 1}, "shares_of_the_highest_filled_state_percent": {"O 2p": 99, "the rest": 1}, "shares_of_the_lowest_empty_state_percent": {"Ta 5d": 88, "O 2p": 11, "the rest": 1}}, "ground_state": {"method": "r²SCAN", "program": "our DFT code", "energy_above_hull_meV_per_atom": 0, "magnetic_order": "none"}, "notes_on_the_results": {"notes": ["The highest energy at which Ba 5p holds most of the states is −10.14 eV, and the next band begins 4.60 eV above that."]}, "run_times": {"this_property": ["Our DFT code, r²SCAN single point with density of states, 2 runs (18 atoms, 84 k-points, 756-point k-mesh for the density of states): 21 s each on 16 vCPUs (AMD EPYC).", "Of these, the runs added for the analysis of the shells used 5.6 vCPU-minutes.", "Of these, the runs added for the analysis of the band edges used 5.6 vCPU-minutes."]}}